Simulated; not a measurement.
{"material": "P4₂/mnm V₈N(210) on P4₂/mnm NiF₂(110)", "family": "metals on semiconductors and insulators", "design": {"substrate": "NiF2", "film": "V8N", "fit": 1}, "method": "Our DFT code. r²SCAN+rVV10 with PAW at 480 eV and a dipole correction, on two stoichiometric slabs that meet at one interface, in vacuum. A metal's slab is about 12 Å thick, and another's about 18 to 22 Å, or less in the densest crystals. The learned potential PET-MAD, with D3, thins the strained film, relaxes each slab's far face, and searches the placings of a few stored endings. It moves a magnetic metal, and some other magnets, only as a whole, and those thin as a usual metal does. For up to three pairs of endings, DFT then relaxes up to 6 Å on each side of the interface, with the rest of the film rigid, and the same atoms of each slab alone. The values are those of the pair with the highest work of separation less the cost of its two cuts, which is the potential's less what the bare slabs gain in DFT. Band edges are the unstrained bulk crystals' in HSE06, plus spin–orbit shifts from r²SCAN in VASP where an element is as heavy as Cu (in a magnet, only with Se, Br, Te or I). They are lined up by the atoms' potentials in each slab's middle, and followed to the interface along any field there. Where a metal's carriers enter r²SCAN's own bands, they are read just behind the relaxed atoms. The crystals were relaxed once beforehand in VASP's r²SCAN+rVV10, and PET-MAD ranked their faces.", "check_against_measurements": {"summary": "The barriers were compared with published measurements on 249 pairs, whatever face was measured and with a pair's two barriers related by its measured gap, and were 0.45 eV off for electrons and 0.53 for holes (root mean square), with the largest misses on wide gaps. Their differences between two substrates under one metal beat predicting none, though for electrons only narrowly without the gaps of over 5 eV, but those between two metals on one substrate didn't: they were 0.44 eV off against 0.38, though 70% of those measured at 0.2 eV or more had the right sign. The works were compared with those of 62 pairs, mostly from liquid drops on ceramics or glass and then raised by 28% (the median by which the solid metals' calculated surface energies exceed their liquids' measured surface tensions), and were 0.76 J/m² too high on average, most of all on nitrides, SiC and diamond, and their differences were worse than predicting none (1.04 against 0.54 J/m²). The dipole is unchecked. Where two metals' barriers were calculated to differ by 0.65 eV or more, the measured difference was typically a third of that, so a ranking of metals is the calculation's, and may not hold in real contacts. The 25 electron barriers that were calculated at 0.6 eV or less, with 1.5 eV or more for holes, were 0.5 eV too low on average. About a fifth of the library was added after this comparison: most of its magnets, ordered alloys and semimetals, every crystal of over 24 atoms, and those with Pr, Nd or a noble gas. Eleven electron barriers with those metals, seven of them Cr's, were then 0.77 eV off, or 0.43 without Cr on BN, which was 2.2 eV too low. Three more were stopped unfinished.", "properties": {"electron barrier": {"bar": "missed, with an error in a change of substrate of 0.63 eV, against a bar of 0.40 and 1.31 for predicting no change", "least_change_taken_as_resolved": "0.65 eV"}, "hole barrier": {"bar": "missed, with an error in a change of substrate of 0.80 eV, against a bar of 0.40 and 1.71 for predicting no change", "least_change_taken_as_resolved": "0.8 eV"}}, "failed": {"a barrier's change between two metals on one substrate": "an error of 0.44 eV, against a bar of 0.40 and 0.38 for predicting no change", "work of separation": "an error in a change of 1.04 J/m², against a bar of 0.45 and 0.54 for predicting no change"}}, "known_limit": "Against measurements of liquid metals on crystals with a gap, this method's works of separation did worse than predicting no change. They are those of ideal, clean faces, and can be many times the measured ones, above all on diamond, SiC and nitrides.", "no_result": "The electrons did not reach self-consistency.", "run_times": ["structure search with the learned potential PET-MAD and D3 (162 atoms): 411 s on 16 vCPUs (Intel Xeon).", "r²SCAN+rVV10 potentials and edges of a bulk crystal in our DFT code (6 atoms): 6 s on 16 vCPUs (AMD EPYC).", "HSE06 band edges of a bulk crystal in our DFT code (6 atoms): 16 s on 16 vCPUs (Intel Xeon).", "r²SCAN+rVV10 relaxation of a slab in our DFT code, with no result, 2 runs: 5,371 to 13,467 s each on 60 vCPUs (AMD EPYC, Intel Xeon).", "r²SCAN+rVV10 relaxation of a slab in our DFT code, 4 runs (54 to 108 atoms): 222 to 834 s each on 16 vCPUs (Intel Xeon).", "r²SCAN+rVV10 single point of a slab in our DFT code, 4 runs (54 to 108 atoms): 92 to 249 s each on 16 vCPUs (Intel Xeon).", "r²SCAN+rVV10 relaxation of a slab in our DFT code, 2 runs (162 atoms): 1,975 to 3,747 s each on 60 vCPUs (AMD EPYC, Intel Xeon).", "r²SCAN+rVV10 single point of a slab in our DFT code (162 atoms): 1,412 s on 60 vCPUs (AMD EPYC)."]}